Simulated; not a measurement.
{"formula": "Au2BiP2", "space_group": "Cmcm", "property": "plasma frequency and Fermi velocity", "method": {"name": "r²SCAN", "program": "The DFT code and BoltzTraP2 26.3.1", "known_error": "In our tests on 28 metals, its plasma frequencies missed the measured ones by 13% in the median and were mostly too high, most of all in the magnets Fe and FeSn, at 1.7 and 2.6 times the measured."}, "notes": ["BoltzTraP2 interpolated the bands from 3480 irreducible k-points. The sums over the Fermi surface are at 300 K, without spin–orbit coupling. The plasma frequency is Drude's, unscreened. All electrons are taken to have one mean free path λ, which isn't calculated. Correlations that make electrons heavier are left out."], "values": {"plasma_frequency_eV": 4.97, "rms_fermi_velocity_1e5_m_per_s": 7.56, "resistivity_times_mean_free_path_1e-16_ohm_m2": 16.5, "lowest_plasma_frequency_eV": 4.49, "highest_plasma_frequency_eV": 5.46, "resistivity_times_mean_free_path_along_best_axis_1e-16_ohm_m2": 14.1, "resistivity_times_mean_free_path_along_worst_axis_1e-16_ohm_m2": 19.9}, "structure": {"cell": {"a": 3.277, "b": 11.455, "c": 11.265}, "sites": [["Au", "4a", 0, 0, 0], ["Au", "4c", 0, 0.2281, 0.25], ["Bi", "4c", 0, 0.4813, 0.25], ["P", "8f", 0, 0.202, 0.0437]], "relaxed_in": "r²SCAN", "starting_structure": "a guess, made by putting other elements into another crystal's structure, and relaxing or resizing it with learned potentials"}, "ground_state": {"method": "r²SCAN", "program": "dft", "energy_above_hull_meV_per_atom": 0, "magnetic_order": "none"}, "notes_on_the_results": {"notes": ["The plasma frequency is 5.46 eV along b, 4.92 along a and 4.49 along c, with a root mean square of 4.97. On their own k-mesh, these sums have 0.35 states per eV and atom at the Fermi level.", "The resistivity times λ is 14.1 × 10⁻¹⁶ Ω m² along b, 16.5 along a and 19.9 along c, with a harmonic mean of 16.5."]}, "run_times": {"this_property": ["r²SCAN single point with band energies, 11 runs (10 atoms, 240 k-points): from 10 s (bands at 80 k-points) to 43 s (bands at 1,160 k-points) on 16 vCPUs (AMD EPYC), summing to 4.4 min.", "BoltzTraP2, band interpolation and Boltzmann transport, 4 runs (10 atoms, 7 bands): from 11 s (463 irreducible k-points) to 16 s (1,222 irreducible k-points) on 4 vCPUs (Intel Xeon), summing to 51 s.", "BoltzTraP2, band interpolation and Boltzmann transport (10 atoms, 7 bands, 3,480 irreducible k-points): 55 s on 32 vCPUs (Intel Xeon).", "Together these used 1.7 vCPU-hours."]}}